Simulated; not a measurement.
{"material": "F-43m AlP(110) on Pm-3m LaAlO₃(110)", "family": "junctions of semiconductors and insulators", "design": {"substrate": "LaAlO3 Pm-3m", "film": "AlP", "fit": 1}, "method": "One abrupt interface between two stoichiometric slabs in vacuum, at 0 K, with the film strained to the substrate. Indices are on the axes of each space group's standard setting. Each crystal was relaxed beforehand in r²SCAN+rVV10 in VASP. The learned potential PET-MAD ranked its faces and endings, and with D3 chose the arrangement, and but for magnetic metals and some other magnets set the film's thinning and inner displacements and each slab's far face, which DFT holds as they are. r²SCAN+rVV10 in our DFT code (PAW, 480 eV, dipole correction) relaxed up to 6 Å on each side of the interface, and the same atoms of each slab alone, for up to three pairs of endings. The values are those of the pair with the highest work of separation less the cost of its two cuts, which is the potential's less what the bare slabs gain in DFT. Band edges are those of the unstrained bulk crystals in HSE06, plus any spin–orbit shift from r²SCAN in VASP, lined up by the atoms' potentials in each slab's middle, and followed to the interface along any field there.", "check_against_measurements": {"summary": "The valence offsets were compared with published measurements on 103 pairs, whatever face was measured, and the conduction offsets on 40, many of them derived from measured gaps. They were 0.91 and 0.93 eV off (root mean square). Half of the valence offsets were within 0.38 eV, but 19 missed by over 1 eV, and the worst by 3.9 eV. Sorted afterwards, those with a face that is said to be made neutral by a partly filled plane, or with a warning of a field, did no better than predicting no change, and those with a gap of over 6 eV were about 1.2 eV off. The work and the dipole are unchecked. About a fifth of the library was added after this comparison: most of its magnets, ordered alloys and semimetals, every crystal of over 24 atoms, and those with Pr, Nd or a noble gas.", "properties": {"valence offset": {"bar": "missed, with a mean error in a change of 0.92 eV, against a bar of 0.35 and 1.76 for predicting no change", "least_change_taken_as_resolved": "0.95 eV"}, "conduction offset": {"bar": "missed, with a mean error in a change of 0.70 eV, against a bar of 0.35 and 1.42 for predicting no change", "least_change_taken_as_resolved": "0.95 eV"}}}, "known_limit": "Our DFT code often warns that a k-mesh, which is shifted off Γ, lacks the crystal's symmetry. For 107 bulk crystals with that warning, the HSE06 gaps were within 0.1 eV of VASP's. Its effect on the slabs is untested.", "warnings": ["Nothing tests how far the two crystals would react in time, or whether this interface could be grown. Other faces, endings or oxygen contents can give very different values."], "caution": "Some of these results are doubtful; see the notes after them.", "substrate": {"formula": "LaAlO3", "space_group": "Pm-3m", "lattice_lengths_A": [3.775, 3.775, 3.775], "face": "(110)", "cells_in_the_ending": 1, "outer_planes_before_relaxing": "O, LaAlO at 1.3 Å, O₂ at 2.7 Å (the cut goes through a plane of O₂, and leaves it partly filled, with O)", "on_the_relaxed_bare_face": "each element's outermost atom lies at a depth of 0.0 Å for O, 0.9 Å for La and 1.1 Å for Al", "hse06_gap_eV": 4.87, "r2scan_rvv10_gap_without_spin_orbit_coupling_eV": 4.0, "spin_orbit_coupling_included": true, "bare_ionisation_energy_eV": 7.4, "bare_electron_affinity_eV": 2.53}, "film": {"formula": "AlP", "space_group": "F-43m", "lattice_lengths_A": [5.464, 5.464, 5.464], "face": "(110)", "cells_in_the_ending": 1, "outer_planes_before_relaxing": "AlP, AlP at 1.9 Å", "on_the_relaxed_bare_face": "each element's outermost atom lies at a depth of 0.0 Å for P and 0.6 Å for Al", "note": "The lattice lengths are the unstrained crystal's, and the bare levels the strained film's.", "hse06_gap_eV": 2.27, "r2scan_rvv10_gap_without_spin_orbit_coupling_eV": 1.86, "spin_orbit_coupling_included": false, "bare_ionisation_energy_eV": 6.16, "bare_electron_affinity_eV": 3.89}, "fit": "1 cell of AlP(110) on 1 of LaAlO₃(110), with [1-10] along [001], in 20.2 Å² and 55 atoms; the film is strained by −2.3% and −2.3% in the plane and +1.5% along its normal", "values": {"valence_offset_eV": 3.23, "conduction_offset_eV": 0.63, "work_of_separation_J_per_m2": 2.09, "shortest_distance_across_A": 1.82, "interface_dipole_eV": 2.0, "alignment": "staggered (type II), with the lower conduction edge in LaAlO₃ and the higher valence edge in AlP"}, "standard_errors": {}, "definitions": {"valence_offset_eV": "The film's valence edge less the substrate's.", "conduction_offset_eV": "The film's conduction edge less the substrate's.", "work_of_separation_J_per_m2": "The energy to part the interface into two relaxed slabs, with the film still strained.", "shortest_distance_across_A": "The shortest distance between an atom of the substrate and one of the film.", "interface_dipole_eV": "How far joining raises the film's levels against the substrate's, from where a common vacuum level puts them."}, "search": ["the learned potential PET-MAD, with D3's dispersion, relaxed 32 placings, and has a work of separation of 2.17 J/m² for this one", "LaAlO₃ ends, before relaxing and in one cell of its face, in O, LaAlO at 1.3 Å, O₂ at 2.7 Å (the cut goes through a plane of O₂, and leaves it partly filled, with O)", "AlP ends, before relaxing and in one cell of its face, in AlP, AlP at 1.9 Å"], "other_endings": [], "bonding": "shortest distance across 1.82 Å (Al–O, the film's atom first); contacts within 1.17 times their covalent radii and 0.7 Å of both atoms' shortest: Al–O 5.0 per nm² at 1.82 Å, P–La 5.0 per nm² at 3.03 Å", "structure": {"cell_A": [[3.775, 0.0, 0.0], [0.0, 5.338, 0.0], [0.0, 0.0, 51.2]], "symbols": "O La Al O O O La Al O O O La Al O O O La Al O O O La Al O O O La Al O O O La Al O O Al P Al P Al P Al P Al P Al P Al P Al P Al P Al P", "substrate_atoms": 35, "positions_from_the_learned_potential_A": [[1.89, 4.32, 6.81], [0.0, 5.28, 7.78], [1.89, 2.82, 7.89], [0.0, 2.53, 7.71], [1.89, 1.28, 9.02], [1.89, 3.9, 9.34], [3.77, 2.65, 10.52], [1.89, 0.0, 10.5], [0.0, 0.02, 10.5], [1.89, 4.06, 11.91], [1.89, 1.38, 11.79], [0.0, 0.0, 13.17], [1.89, 2.67, 13.17], [0.0, 2.67, 13.17], [1.89, 1.33, 14.51], [1.89, 4.0, 14.51], [0.0, 2.67, 15.84], [1.89, 0.0, 15.84], [0.0, 0.0, 15.84], [1.89, 4.0, 17.18], [1.89, 1.33, 17.18], [0.0, 0.0, 18.51], [1.89, 2.67, 18.51], [0.0, 2.67, 18.51], [1.89, 1.39, 19.93], [1.89, 4.05, 19.8], [3.77, 2.68, 21.12], [1.89, 5.33, 21.21], [3.77, 0.02, 21.19], [1.89, 3.89, 22.38], [1.89, 1.1, 22.79], [0.0, 5.18, 23.94], [1.89, 2.67, 23.7], [0.0, 2.62, 23.64], [1.89, 3.88, 25.08], [0.01, 5.22, 43.76], [1.9, 4.1, 44.39], [1.9, 2.97, 42.32], [0.01, 1.6, 42.2], [0.01, 0.27, 40.24], [1.9, 4.24, 40.29], [1.9, 2.97, 38.31], [0.01, 1.6, 38.31], [0.01, 0.3, 36.35], [1.9, 4.27, 36.35], [1.9, 2.97, 34.39], [0.01, 1.6, 34.39], [0.01, 0.3, 32.43], [1.9, 4.27, 32.43], [1.9, 2.96, 30.47], [0.01, 1.6, 30.48], [0.01, 0.31, 28.5], [1.89, 4.28, 28.54], [1.9, 2.92, 26.62], [0.01, 1.52, 26.51]], "relaxed_positions_A": [[1.89, 4.32, 6.81], [0.0, 5.28, 7.78], [1.89, 2.82, 7.89], [0.0, 2.53, 7.71], [1.89, 1.28, 9.02], [1.89, 3.9, 9.34], [3.77, 2.65, 10.52], [1.89, 0.0, 10.5], [0.0, 0.02, 10.5], [1.89, 4.06, 11.91], [1.89, 1.38, 11.79], [0.0, 0.0, 13.17], [1.89, 2.67, 13.17], [0.0, 2.67, 13.17], [1.89, 1.33, 14.51], [1.89, 4.0, 14.51], [0.0, 2.67, 15.84], [1.89, 0.0, 15.84], [0.0, 0.0, 15.84], [1.89, 4.0, 17.18], [1.89, 1.33, 17.18], [0.0, 0.0, 18.51], [1.89, 2.67, 18.51], [0.0, 2.67, 18.51], [1.89, 1.39, 19.93], [1.89, 4.06, 19.79], [3.78, 2.66, 21.15], [1.89, 5.32, 21.21], [3.78, 0.02, 21.18], [1.89, 3.88, 22.37], [1.89, 1.1, 22.79], [0.0, 5.2, 23.98], [1.89, 2.69, 23.71], [0.0, 2.62, 23.64], [1.89, 3.9, 25.07], [0.01, 5.24, 43.8], [1.89, 4.12, 44.43], [1.9, 2.98, 42.36], [0.01, 1.61, 42.24], [0.01, 0.29, 40.29], [1.89, 4.26, 40.34], [1.89, 2.98, 38.36], [0.01, 1.62, 38.36], [0.0, 0.31, 36.4], [1.89, 4.29, 36.4], [1.89, 2.98, 34.44], [0.01, 1.62, 34.44], [0.0, 0.31, 32.48], [1.89, 4.29, 32.48], [1.89, 2.98, 30.51], [0.0, 1.61, 30.51], [0.0, 0.34, 28.52], [1.89, 4.29, 28.55], [1.89, 2.96, 26.63], [0.0, 1.54, 26.5]], "largest_force_eV_per_A": 0.014}, "notes_on_the_results": {"warnings": ["LaAlO₃'s bare levels, and so the dipole, are those of its partly filled plane, and may be far from a real surface's. So may the line-up, where the crystals hardly bond."]}, "run_times": ["structure search with the learned potential PET-MAD and D3 (55 atoms): 225 s on 16 vCPUs (AMD EPYC).", "r²SCAN+rVV10 potentials and edges of a bulk crystal in our DFT code, 2 runs (2 to 5 atoms): 4 to 12 s each on 16 vCPUs (AMD EPYC).", "HSE06 band edges of a bulk crystal in our DFT code, 2 runs (2 to 5 atoms): 4 to 5 s each on 16 vCPUs (AMD EPYC).", "r²SCAN+rVV10 relaxation of a slab in our DFT code, 3 runs (20 to 55 atoms): 15 to 113 s each on 16 vCPUs (AMD EPYC, Intel Xeon).", "r²SCAN+rVV10 single point of a slab in our DFT code, 3 runs (20 to 55 atoms): 7 to 19 s each on 16 vCPUs (AMD EPYC)."]}